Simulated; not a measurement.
{"series": "Adsorption of the disubstituted silanes, SiH2X2, on 4H-SiC(0001), with one H on each top Si atom", "what_changes": "the group X", "about": "These values are gathered from the members' own records, and the series may have further members that aren't given here. A pair of members is compared in the methods that have both. The methods disagree on it if two put it in opposite orders, each by more than any stated margin, and it's otherwise too close to tell if one is within that margin. Signs are counted likewise. A percentage is null where the mean size is within the margin. Agreement between methods doesn't show that they're right.", "quantities": [{"quantity": "adsorption energy, in eV", "methods_and_checks": ["Plane-wave PAW DFT, with one adsorbate in a periodic slab's cell. A learned potential proposed the poses, r²SCAN+rVV10 relaxed the best, and the other functionals took its lowest structure, which they relaxed again on metals and left as it was elsewhere, so another form may be lower in them. Each value is for the lowest structure found in which the adsorbate stays whole, counted from the clean slab and the free adsorbate, and is negative for binding. A member that reacted in every start, or in effect in its lowest structure, is missing. Reactions weren't searched for and no barrier was calculated, so a member with no remark on a lower product may be only metastable too. Members can also differ in their cell, as each one's coverage shows, and unlike surfaces in their slab's thickness and in how fully they're ended."], "members": [{"member": "SiH2Cl2", "note": "1.0 per nm²; no bond to the surface; its class is unchecked against measurements", "r²SCAN+rVV10": -0.24, "rev-vdW-DF2": -0.24, "RPBE-D3": -0.26, "HSE06-D3": -0.37, "ωB97M-V": -0.31}, {"member": "SiH2I2", "note": "1.0 per nm²; no bond to the surface; its class is unchecked against measurements", "r²SCAN+rVV10": -0.31, "rev-vdW-DF2": -0.32, "RPBE-D3": -0.36, "HSE06-D3": -0.55, "ωB97M-V": -0.42}, {"member": "SiH2(NEt2)2", "note": "0.6 per nm²; no bond to the surface; its class is unchecked against measurements", "r²SCAN+rVV10": -0.5, "rev-vdW-DF2": -0.49, "RPBE-D3": -0.52, "HSE06-D3": -0.67, "ωB97M-V": -0.64}, {"member": "SiH2(NHtBu)2", "note": "0.6 per nm²; no bond to the surface; its class is unchecked against measurements", "r²SCAN+rVV10": -0.49, "rev-vdW-DF2": -0.48, "RPBE-D3": -0.52, "HSE06-D3": -0.66, "ωB97M-V": -0.64}], "agreement": {"margin": 0.05, "all methods": {"on_each_member's_sign": {"agree": 4, "disagree": 0}, "on_each_pair's_order": {"agree": 5, "disagree": 0, "too_close_to_tell": 1}}, "rev-vdW-DF2 against r²SCAN+rVV10": {"on_each_member's_sign": {"agree": 4, "disagree": 0}, "on_each_pair's_order": {"agree": 5, "disagree": 0, "too_close_to_tell": 1}, "mean_difference": 0.0025, "mean_absolute_difference_as_percent_of_the_mean_size": 1.9, "mean_absolute_difference_in_changes_between_members_as_percent_of_their_mean_size": 7.3}, "RPBE-D3 against r²SCAN+rVV10": {"on_each_member's_sign": {"agree": 4, "disagree": 0}, "on_each_pair's_order": {"agree": 5, "disagree": 0, "too_close_to_tell": 1}, "mean_difference": -0.03, "mean_absolute_difference_as_percent_of_the_mean_size": 7.8, "mean_absolute_difference_in_changes_between_members_as_percent_of_their_mean_size": 10.4}, "HSE06-D3 against r²SCAN+rVV10": {"on_each_member's_sign": {"agree": 4, "disagree": 0}, "on_each_pair's_order": {"agree": 5, "disagree": 0, "too_close_to_tell": 1}, "mean_difference": -0.178, "mean_absolute_difference_as_percent_of_the_mean_size": 46.1, "mean_absolute_difference_in_changes_between_members_as_percent_of_their_mean_size": 34.4}, "ωB97M-V against r²SCAN+rVV10": {"on_each_member's_sign": {"agree": 4, "disagree": 0}, "on_each_pair's_order": {"agree": 5, "disagree": 0, "too_close_to_tell": 1}, "mean_difference": -0.118, "mean_absolute_difference_as_percent_of_the_mean_size": 30.5, "mean_absolute_difference_in_changes_between_members_as_percent_of_their_mean_size": 28.1}}}]}